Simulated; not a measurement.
{"what_changes": "the metal's precursor", "about": "These values are gathered from the members' own records, and the series may have further members that aren't given here. A pair of members is compared in the methods that have both. The methods disagree on it if two put it in opposite orders, each by more than any stated margin, and it's otherwise too close to tell if one is within that margin. Signs are counted likewise. A percentage is null where the mean size is within the margin. Agreement between methods doesn't show that they're right.", "quantities": [{"quantity": "the lowest temperature at which the film grows, limited or not, in K", "methods_and_checks": ["Our own mean-field simulations of thermal ALD on one face of the film, every 25 °C from 50 to 650 °C, with rate constants from plane-wave DFT: rev-vdW-DF2's structures and vibrations, and each functional's single points. The model has only the film's own surface and buries free carbon only where a quantity says so, so it can miss the decomposition that ends a real window. It assumes that by-products never return, so that an uphill cycle can run, that a dose of Si or B limits itself, and that just one layer of a compound film can react in a cycle, and mixes freely. It also assumes that H and a co-reactant's own species don't crowd the precursor's, though in DFT's layers they do. Many windows rest on that, so a note gives rev-vdW-DF2's value with shared crowding where it differs. Each cycle has its own list of steps, whose choice can change a carbon-bearing precursor's growth hundreds of times, and decide whether there is any. A full layer can jam, since a step's products need their whole size in it, which can give a false lack of growth. Growth can be very sensitive to those sizes: making one residue 7% smaller cut one cycle's a hundredfold, and giving fragments that differ only in H their own sizes, in place of one, moved some onsets by over 200 K, in several functionals alike. Growth counts as the film's where it's near its composition, the precursor doesn't go on depositing with its residues, and no one foreign solid stays favoured, with over one atom a nm² of its foreign elements on the face, through all the doses (in unlimited growth, the precursor's) of the last cycle, or of most of the last ones where they swing. One usually is after some dose, so a real film may be impure. Growth doesn't count as self-limited where a longer dose of the precursor, or of a co-reactant with Al or Zn, was found to raise the deposit steeply, to several layers. All four functionals put every checked deposition from a halide, a carbonyl or RuO4 too far uphill, by about half of its enthalpy's mean size, so a lack of growth, or etching, may be false even where they agree. This model missed our pass mark against published processes (70% of each outcome right, and temperatures within 50 K, better than guessing their median and 75% in order). So did an earlier version, whose cases guided its changes. It ran at its own doses, on flat faces, and is fitted to no case, but wasn't built blind to any. Growth counted, self-limited or not, at any temperature that the paper tried, unless one foreign solid stayed favoured. The figures are rev-vdW-DF2's. Its new cases are too few for a pass. Of 6 processes that grew the metal, it grew it in 3, but all of those are just old cases with one more dose. In 6 that grew an oxide or a nitride, it grew no metal, but nothing else either. For 7 precursors, its temperatures of decomposition were a mean 219 K from the published ones (42% of the absolute temperature; +162 K with its sign), or 120 K (23%; +40 K) if their carbon can become graphite, against 85 K for guessing their median. Many of the published ones are only upper bounds, and one is disputed. On the old cases, which are no test of the changes, it grew the metal in 19 of the 24 that did (RPBE in 4, and rev-vdW-DF2 in 2 if every adsorbate crowds every other), and wrongly in 3 of the 11 that didn't. It was off by 78 K (16%; +58 K) in 18 lowest reported temperatures of growth, against 47 K for guessing, and by 267 K (50%; +255 K) in 8 of decomposition, or 126 K (24%; +37 K) with graphite, against 86 K. Temperatures outside 50 to 650 °C count as those ends, and without graphite 9 of the 15 precursors didn't decompose below 650 °C. Most of the processes that grew the metal burn the ligands of Ru, Rh or Ir, and none confirms the model's growth from a chloride, or of a silicide or an aluminide. The model also missed our pass mark on published processes for Co, Cu, Ni, Pt, W and four nitrides, with no silicide or aluminide among them. They were listed beforehand, but the model was then changed after runs on closely related cycles, and a few weren't calculated. In rev-vdW-DF2 it grew the metal in 13 of 15 that did (7 if every adsorbate crowds every other, and 4 in RPBE), though two of those were only a Cu precursor's own decomposition. The count stayed at 13 until more of nitrogen's steps were added, which made it 14, but that came after these results had been seen, so the gain is no test. It grew the metal in just 2 of 12 more that had been set aside as poorer tests. It grew a conducting nitride in 2 of 10 that did, and only from 450 °C. Of 28 that gave an oxide, another nitride or nothing, it wrongly grew the conductor in 11 (4 with that crowding), and nothing in 14. With O₂ or O₃ as the only co-reactant, all 12 processes of Co, Cu, Ni and W really gave oxides, but it gave the metal in 7. It was off by a mean 122 K (23% of the absolute temperature; +89 K with its sign) in 11 lowest reported temperatures of growth, most of all on the nitrides, against 79 K for guessing their median. In 11 temperatures of decomposition, many only bounds and none on Cu or Ni, it was off by 264 K (51%; +264 K), or 135 K (26%; +84 K) with graphite, against 66 K. Those figures count as 650 °C the 2 that didn't grow below that, and the 7 that didn't decompose (1 with graphite)."], "members": [{"member": "Ni(CH2CHCH2)2", "note": "With shared crowding, none. The cycles already deposit from 398 K in optB88-vdW (solid C), and only the favouring of that solid keeps this from counting. How much of it would form wasn't calculated. The model keeps such atoms on top, for another dose to remove, so a real film may be less pure, or that solid. Any metal from the precursor by itself grows at this compound face's rates, though it would soon cover the face, so such growth may be false. As the precursor lands, a ligand already lets go of much of its hold on the metal, so its binding includes that, and its first barriers aren't those of the whole molecule. Whether a search finds such a form is partly chance, and can make similar precursors' binding differ by over 2 eV. The precursor's carbon has no sink in the model's main runs, so any that stays shuts the face, and limits the growth by assumption. A lack of deposition by the precursor alone, or a window's upper end, is therefore no sign that it's stable. NiCl2 leaves as fast as its vapour pressure in the model allows at 350 to 600 °C in r²SCAN+rVV10. That rate is an upper bound, and the pressure can be several powers of ten off, so any etching, onset or end of growth there is unsure. Only thresholds tell the two apart, so it may still rise in step with the dose. In rev-vdW-DF2 at 200 to 225 °C a dose converts or removes nearly all of the main solid in the one layer within reach, so with a deeper reach it might go on.", "r²SCAN+rVV10": 423.0, "optB88-vdW": 423.0, "RPBE": 898.0}, {"member": "Ni(CH2CHCH2)Cp", "note": "At 275 °C rev-vdW-DF2 favours solid C after Ni(CH2CHCH2)Cp, by 1.60 eV an atom; and C after SiHCl3, by 1.29 eV an atom. The model keeps such atoms on top, for another dose to remove, so a real film may be less pure, or that solid. Any metal from the precursor by itself grows at this compound face's rates, though it would soon cover the face, so such growth may be false. As the precursor lands, a ligand already lets go of much of its hold on the metal, so its binding includes that, and its first barriers aren't those of the whole molecule. Whether a search finds such a form is partly chance, and can make similar precursors' binding differ by over 2 eV. The precursor's carbon has no sink in the model's main runs, so any that stays shuts the face, and limits the growth by assumption. A lack of deposition by the precursor alone, or a window's upper end, is therefore no sign that it's stable. In the other limit, if its carbon can also become graphite with no barrier, which may be too easy, the precursor alone first goes on depositing at 475 °C in rev-vdW-DF2. At 200 °C in r²SCAN+rVV10 the cycles don't settle, but swing, and their mean is given. Such swings need the model's uniform layer, and may not be real. In rev-vdW-DF2 at 175 to 400 °C a dose converts or removes nearly all of the main solid in the one layer within reach, so with a deeper reach it might go on.", "rev-vdW-DF2": 398.0, "r²SCAN+rVV10": 398.0, "optB88-vdW": 398.0}, {"member": "Ni(CO)4", "note": "None up to 923 K in rev-vdW-DF2 and r²SCAN+rVV10. The cycles already deposit from 923 K in rev-vdW-DF2 (solid C), 848 K in r²SCAN+rVV10 (solid C) and 898 K in optB88-vdW (solid C), and only the favouring of that solid keeps this from counting. How much of it would form wasn't calculated. Any metal from the precursor by itself grows at this compound face's rates, though it would soon cover the face, so such growth may be false. The precursor's carbon has no sink in the model's main runs, so any that stays shuts the face, and limits the growth by assumption. A lack of deposition by the precursor alone, or a window's upper end, is therefore no sign that it's stable. In the other limit, if its carbon can also become graphite with no barrier, which may be too easy, the precursor alone first goes on depositing at 50 °C in rev-vdW-DF2. That rate is an upper bound, and the pressure can be several powers of ten off, so any etching, onset or end of growth there is unsure.", "optB88-vdW": 923.0, "RPBE": 898.0}, {"member": "Ni(EtCp)2", "note": "None up to 923 K in RPBE. The model keeps such atoms on top, for another dose to remove, so a real film may be less pure, or that solid. Any metal from the precursor by itself grows at this compound face's rates, though it would soon cover the face, so such growth may be false. At 600 to 625 °C in rev-vdW-DF2 the deposit rises in step with the precursor's dose, though the precursor alone deposits almost nothing. That run has only the shared steps, and may crowd the precursor's own O, N or Si differently, so either result may be false. The precursor's carbon has no sink in the model's main runs, so any that stays shuts the face, and limits the growth by assumption. A lack of deposition by the precursor alone, or a window's upper end, is therefore no sign that it's stable. In the other limit, if its carbon can also become graphite with no barrier, which may be too easy, the precursor alone first goes on depositing at 225 °C in rev-vdW-DF2. Growth counts as self-limited at 400 to 425 and 575 °C in rev-vdW-DF2, though it's unlimited at a lower temperature. Only thresholds tell the two apart, so it may still rise in step with the dose. In rev-vdW-DF2 at 400 °C a dose converts or removes nearly all of the main solid in the one layer within reach, so with a deeper reach it might go on.", "rev-vdW-DF2": 348.0, "r²SCAN+rVV10": 648.0, "optB88-vdW": 348.0}, {"member": "Ni(Me-amd)2", "note": "None up to 923 K in rev-vdW-DF2, r²SCAN+rVV10 and optB88-vdW. The cycles already deposit from 898 K in rev-vdW-DF2 (solid C), 848 K in r²SCAN+rVV10 (solid C) and 898 K in optB88-vdW (solid C), and only the favouring of that solid keeps this from counting. How much of it would form wasn't calculated. Any metal from the precursor by itself grows at this compound face's rates, though it would soon cover the face, so such growth may be false. As the precursor lands, a ligand already lets go of much of its hold on the metal, so its binding includes that, and its first barriers aren't those of the whole molecule. Whether a search finds such a form is partly chance, and can make similar precursors' binding differ by over 2 eV. The precursor's carbon has no sink in the model's main runs, so any that stays shuts the face, and limits the growth by assumption. A lack of deposition by the precursor alone, or a window's upper end, is therefore no sign that it's stable. In the other limit, if its carbon can also become graphite with no barrier, which may be too easy, the precursor alone first goes on depositing at 50 °C in rev-vdW-DF2. NiCl2 leaves as fast as its vapour pressure in the model allows at 350 to 600 °C in r²SCAN+rVV10. That rate is an upper bound, and the pressure can be several powers of ten off, so any etching, onset or end of growth there is unsure.", "RPBE": 898.0}, {"member": "Ni(PF3)4", "note": "None up to 923 K in RPBE. Perhaps lower in rev-vdW-DF2. Any metal from the precursor by itself grows at this compound face's rates, though it would soon cover the face, so such growth may be false. Only thresholds tell the two apart, so it may still rise in step with the dose.", "rev-vdW-DF2": 323.0, "r²SCAN+rVV10": 398.0, "optB88-vdW": 448.0}, {"member": "Ni(dmap)2", "note": "None up to 923 K in RPBE. With shared crowding, none. The model keeps such atoms on top, for another dose to remove, so a real film may be less pure, or that solid. Any metal from the precursor by itself grows at this compound face's rates, though it would soon cover the face, so such growth may be false. The precursor's carbon has no sink in the model's main runs, so any that stays shuts the face, and limits the growth by assumption. A lack of deposition by the precursor alone, or a window's upper end, is therefore no sign that it's stable. In the other limit, if its carbon can also become graphite with no barrier, which may be too easy, the precursor alone first goes on depositing at 425 °C in rev-vdW-DF2. At 75 °C in r²SCAN+rVV10, where no growth is given, Ni starts to deposit within 200 more cycles, though perhaps not as the pure film. A functional was run so long at one temperature at most, so growth may start late at others too.", "optB88-vdW": 398.0}, {"member": "Ni(iPr-amd)2", "note": "None up to 923 K in rev-vdW-DF2, r²SCAN+rVV10, optB88-vdW and RPBE. The cycles already deposit from 573 K in rev-vdW-DF2 (solid C) and 823 K in optB88-vdW (solid C), and only the favouring of that solid keeps this from counting. How much of it would form wasn't calculated. Any metal from the precursor by itself grows at this compound face's rates, though it would soon cover the face, so such growth may be false. The precursor's carbon has no sink in the model's main runs, so any that stays shuts the face, and limits the growth by assumption. A lack of deposition by the precursor alone, or a window's upper end, is therefore no sign that it's stable. In the other limit, if its carbon can also become graphite with no barrier, which may be too easy, the precursor alone first goes on depositing at 200 °C in rev-vdW-DF2."}, {"member": "Ni(iPr-dad)2", "note": "None up to 923 K in RPBE. The cycles already deposit from 473 K in rev-vdW-DF2 (solid Si3N4) and 423 K in optB88-vdW (solid Si3N4), and only the favouring of that solid keeps this from counting. How much of it would form wasn't calculated. The model keeps such atoms on top, for another dose to remove, so a real film may be less pure, or that solid. Any metal from the precursor by itself grows at this compound face's rates, though it would soon cover the face, so such growth may be false. That run has only the shared steps, and may crowd the precursor's own O, N or Si differently, so either result may be false. The precursor's carbon has no sink in the model's main runs, so any that stays shuts the face, and limits the growth by assumption. A lack of deposition by the precursor alone, or a window's upper end, is therefore no sign that it's stable. In the other limit, if its carbon can also become graphite with no barrier, which may be too easy, the precursor alone first goes on depositing at 225 °C in rev-vdW-DF2. Only thresholds tell the two apart, so it may still rise in step with the dose.", "rev-vdW-DF2": 498.0, "r²SCAN+rVV10": 673.0, "optB88-vdW": 473.0}, {"member": "Ni(tmeda)Cl2", "note": "With shared crowding, 498 K. Any metal from the precursor by itself grows at this compound face's rates, though it would soon cover the face, so such growth may be false. The precursor's carbon has no sink in the model's main runs, so any that stays shuts the face, and limits the growth by assumption. A lack of deposition by the precursor alone, or a window's upper end, is therefore no sign that it's stable. In the other limit, if its carbon can also become graphite with no barrier, which may be too easy, the precursor alone first goes on depositing at 350 °C in rev-vdW-DF2. NiCl2 leaves as fast as its vapour pressure in the model allows at 350 to 375 °C in r²SCAN+rVV10. That rate is an upper bound, and the pressure can be several powers of ten off, so any etching, onset or end of growth there is unsure. Each functional takes free Ni(tmeda)Cl2 at its own lowest spin, with 0 unpaired electrons in rev-vdW-DF2, but 2 in r²SCAN+rVV10 and 2 in RPBE. On the face they all began from rev-vdW-DF2's spin, so one that favours another may bind it too weakly, by up to several tenths of an eV. Up to 400 °C the film is etched as NiCl2 in only some functionals (400 °C in RPBE), so that may be their error. At 400 °C that gas's vapour pressure is about 1e0 Pa in rev-vdW-DF2, 1e-4 Pa in r²SCAN+rVV10, 1e-1 Pa in optB88-vdW and 1e9 Pa in RPBE.", "rev-vdW-DF2": 348.0, "r²SCAN+rVV10": 348.0}, {"member": "NiCl2", "note": "With shared crowding, 673 K. At 175 °C rev-vdW-DF2 favours solid NiCl2 after NiCl2, by 0.22 eV an atom. The model keeps such atoms on top, for another dose to remove, so a real film may be less pure, or that solid. For this halide the functionals may err downhill. rev-vdW-DF2's enthalpy of NiCl2(g) → Ni(s) + Cl2(g) at 25 °C is 0.29 eV, 63% under CCSD(T)'s 0.78 (which uses the metal's measured sublimation), and optB88-vdW's is near it. So their growth, above all by the precursor alone, may be false or begin too cold. Any metal from the precursor by itself grows at this compound face's rates, though it would soon cover the face, so such growth may be false. In rev-vdW-DF2 NiCl2's dose is over 10,000 times its vapour pressure at 50 to 275 °C, so it would probably just condense there. The model doesn't let it, so any growth there may be false. Growth counts as self-limited at 575 to 650 °C in r²SCAN+rVV10, though it's unlimited at a lower temperature. Only thresholds tell the two apart, so it may still rise in step with the dose. Near or below the simulated amounts of Cl*, DFT's layers rebuild the face or react, so their saturation is unsure, and a real face may go on reacting.", "optB88-vdW": 398.0, "RPBE": 448.0}, {"member": "NiCp(NO)", "note": "With shared crowding, 398 K. How much of it would form wasn't calculated. At 275 °C rev-vdW-DF2 favours solid C after NiCp(NO), by 0.43 eV an atom; and C after SiHCl3, by 0.47 eV an atom. The model keeps such atoms on top, for another dose to remove, so a real film may be less pure, or that solid. As the precursor lands, a ligand already lets go of much of its hold on the metal, so its binding includes that, and its first barriers aren't those of the whole molecule. Whether a search finds such a form is partly chance, and can make similar precursors' binding differ by over 2 eV. The precursor's carbon has no sink in the model's main runs, so any that stays shuts the face, and limits the growth by assumption. A lack of deposition by the precursor alone, or a window's upper end, is therefore no sign that it's stable. In the other limit, if its carbon can also become graphite with no barrier, which may be too easy, the precursor alone first goes on depositing at 475 °C in rev-vdW-DF2. Such swings need the model's uniform layer, and may not be real. In rev-vdW-DF2 at 200 to 400 °C a dose converts or removes nearly all of the main solid in the one layer within reach, so with a deeper reach it might go on.", "rev-vdW-DF2": 423.0, "r²SCAN+rVV10": 448.0, "optB88-vdW": 448.0, "RPBE": 498.0}, {"member": "NiCp2", "note": "None up to 923 K in RPBE. With shared crowding, 598 K. The model keeps such atoms on top, for another dose to remove, so a real film may be less pure, or that solid. The precursor's carbon has no sink in the model's main runs, so any that stays shuts the face, and limits the growth by assumption. A lack of deposition by the precursor alone, or a window's upper end, is therefore no sign that it's stable. In the other limit, if its carbon can also become graphite with no barrier, which may be too easy, the precursor alone first goes on depositing at 450 °C in rev-vdW-DF2. Such swings need the model's uniform layer, and may not be real.", "rev-vdW-DF2": 448.0, "r²SCAN+rVV10": 423.0, "optB88-vdW": 423.0}]}, {"quantity": "the lowest temperature at which the precursor by itself goes on depositing its metal, or a carbide, nitride, oxide or phosphide of it, in K", "methods_and_checks": ["Our own mean-field simulations of thermal ALD on one face of the film, every 25 °C from 50 to 650 °C, with rate constants from plane-wave DFT: rev-vdW-DF2's structures and vibrations, and each functional's single points. The model has only the film's own surface and buries free carbon only where a quantity says so, so it can miss the decomposition that ends a real window. It assumes that by-products never return, so that an uphill cycle can run, that a dose of Si or B limits itself, and that just one layer of a compound film can react in a cycle, and mixes freely. It also assumes that H and a co-reactant's own species don't crowd the precursor's, though in DFT's layers they do. Many windows rest on that, so a note gives rev-vdW-DF2's value with shared crowding where it differs. Each cycle has its own list of steps, whose choice can change a carbon-bearing precursor's growth hundreds of times, and decide whether there is any. A full layer can jam, since a step's products need their whole size in it, which can give a false lack of growth. Growth can be very sensitive to those sizes: making one residue 7% smaller cut one cycle's a hundredfold, and giving fragments that differ only in H their own sizes, in place of one, moved some onsets by over 200 K, in several functionals alike. Growth counts as the film's where it's near its composition, the precursor doesn't go on depositing with its residues, and no one foreign solid stays favoured, with over one atom a nm² of its foreign elements on the face, through all the doses (in unlimited growth, the precursor's) of the last cycle, or of most of the last ones where they swing. One usually is after some dose, so a real film may be impure. Growth doesn't count as self-limited where a longer dose of the precursor, or of a co-reactant with Al or Zn, was found to raise the deposit steeply, to several layers. All four functionals put every checked deposition from a halide, a carbonyl or RuO4 too far uphill, by about half of its enthalpy's mean size, so a lack of growth, or etching, may be false even where they agree. This model missed our pass mark against published processes (70% of each outcome right, and temperatures within 50 K, better than guessing their median and 75% in order). So did an earlier version, whose cases guided its changes. It ran at its own doses, on flat faces, and is fitted to no case, but wasn't built blind to any. Growth counted, self-limited or not, at any temperature that the paper tried, unless one foreign solid stayed favoured. The figures are rev-vdW-DF2's. Its new cases are too few for a pass. Of 6 processes that grew the metal, it grew it in 3, but all of those are just old cases with one more dose. In 6 that grew an oxide or a nitride, it grew no metal, but nothing else either. For 7 precursors, its temperatures of decomposition were a mean 219 K from the published ones (42% of the absolute temperature; +162 K with its sign), or 120 K (23%; +40 K) if their carbon can become graphite, against 85 K for guessing their median. Many of the published ones are only upper bounds, and one is disputed. On the old cases, which are no test of the changes, it grew the metal in 19 of the 24 that did (RPBE in 4, and rev-vdW-DF2 in 2 if every adsorbate crowds every other), and wrongly in 3 of the 11 that didn't. It was off by 78 K (16%; +58 K) in 18 lowest reported temperatures of growth, against 47 K for guessing, and by 267 K (50%; +255 K) in 8 of decomposition, or 126 K (24%; +37 K) with graphite, against 86 K. Temperatures outside 50 to 650 °C count as those ends, and without graphite 9 of the 15 precursors didn't decompose below 650 °C. Most of the processes that grew the metal burn the ligands of Ru, Rh or Ir, and none confirms the model's growth from a chloride, or of a silicide or an aluminide. The model also missed our pass mark on published processes for Co, Cu, Ni, Pt, W and four nitrides, with no silicide or aluminide among them. They were listed beforehand, but the model was then changed after runs on closely related cycles, and a few weren't calculated. In rev-vdW-DF2 it grew the metal in 13 of 15 that did (7 if every adsorbate crowds every other, and 4 in RPBE), though two of those were only a Cu precursor's own decomposition. The count stayed at 13 until more of nitrogen's steps were added, which made it 14, but that came after these results had been seen, so the gain is no test. It grew the metal in just 2 of 12 more that had been set aside as poorer tests. It grew a conducting nitride in 2 of 10 that did, and only from 450 °C. Of 28 that gave an oxide, another nitride or nothing, it wrongly grew the conductor in 11 (4 with that crowding), and nothing in 14. With O₂ or O₃ as the only co-reactant, all 12 processes of Co, Cu, Ni and W really gave oxides, but it gave the metal in 7. It was off by a mean 122 K (23% of the absolute temperature; +89 K with its sign) in 11 lowest reported temperatures of growth, most of all on the nitrides, against 79 K for guessing their median. In 11 temperatures of decomposition, many only bounds and none on Cu or Ni, it was off by 264 K (51%; +264 K), or 135 K (26%; +84 K) with graphite, against 66 K. Those figures count as 650 °C the 2 that didn't grow below that, and the 7 that didn't decompose (1 with graphite)."], "members": [{"member": "Ni(CH2CHCH2)2", "note": "With shared crowding, 323 K. Any metal from the precursor by itself grows at this compound face's rates, though it would soon cover the face, so such growth may be false. As the precursor lands, a ligand already lets go of much of its hold on the metal, so its binding includes that, and its first barriers aren't those of the whole molecule. Whether a search finds such a form is partly chance, and can make similar precursors' binding differ by over 2 eV. The precursor's carbon has no sink in the model's main runs, so any that stays shuts the face, and limits the growth by assumption. A lack of deposition by the precursor alone, or a window's upper end, is therefore no sign that it's stable.", "rev-vdW-DF2": 398.0, "r²SCAN+rVV10": 423.0, "optB88-vdW": 398.0}, {"member": "Ni(CH2CHCH2)Cp", "note": "No temperature can be given in rev-vdW-DF2, optB88-vdW and RPBE. With shared crowding, 673 K. Any metal from the precursor by itself grows at this compound face's rates, though it would soon cover the face, so such growth may be false. As the precursor lands, a ligand already lets go of much of its hold on the metal, so its binding includes that, and its first barriers aren't those of the whole molecule. Whether a search finds such a form is partly chance, and can make similar precursors' binding differ by over 2 eV. The precursor's carbon has no sink in the model's main runs, so any that stays shuts the face, and limits the growth by assumption. A lack of deposition by the precursor alone, or a window's upper end, is therefore no sign that it's stable. In the other limit, if its carbon can also become graphite with no barrier, which may be too easy, the precursor alone first goes on depositing at 475 °C in rev-vdW-DF2.", "r²SCAN+rVV10": 873.0}, {"member": "Ni(CO)4", "note": "Perhaps lower in rev-vdW-DF2, r²SCAN+rVV10, optB88-vdW and RPBE. Any metal from the precursor by itself grows at this compound face's rates, though it would soon cover the face, so such growth may be false. The precursor's carbon has no sink in the model's main runs, so any that stays shuts the face, and limits the growth by assumption. A lack of deposition by the precursor alone, or a window's upper end, is therefore no sign that it's stable. In the other limit, if its carbon can also become graphite with no barrier, which may be too easy, the precursor alone first goes on depositing at 50 °C in rev-vdW-DF2.", "rev-vdW-DF2": 323.0, "r²SCAN+rVV10": 323.0, "optB88-vdW": 323.0, "RPBE": 323.0}, {"member": "Ni(EtCp)2", "note": "No temperature can be given in r²SCAN+rVV10 and RPBE. Any metal from the precursor by itself grows at this compound face's rates, though it would soon cover the face, so such growth may be false. At 600 to 625 °C in rev-vdW-DF2 the deposit rises in step with the precursor's dose, though the precursor alone deposits almost nothing. That run has only the shared steps, and may crowd the precursor's own O, N or Si differently, so either result may be false. The precursor's carbon has no sink in the model's main runs, so any that stays shuts the face, and limits the growth by assumption. A lack of deposition by the precursor alone, or a window's upper end, is therefore no sign that it's stable. In the other limit, if its carbon can also become graphite with no barrier, which may be too easy, the precursor alone first goes on depositing at 225 °C in rev-vdW-DF2.", "rev-vdW-DF2": 498.0, "optB88-vdW": 498.0}, {"member": "Ni(Me-amd)2", "note": "Perhaps lower in rev-vdW-DF2, r²SCAN+rVV10, optB88-vdW and RPBE. Any metal from the precursor by itself grows at this compound face's rates, though it would soon cover the face, so such growth may be false. As the precursor lands, a ligand already lets go of much of its hold on the metal, so its binding includes that, and its first barriers aren't those of the whole molecule. Whether a search finds such a form is partly chance, and can make similar precursors' binding differ by over 2 eV. The precursor's carbon has no sink in the model's main runs, so any that stays shuts the face, and limits the growth by assumption. A lack of deposition by the precursor alone, or a window's upper end, is therefore no sign that it's stable. In the other limit, if its carbon can also become graphite with no barrier, which may be too easy, the precursor alone first goes on depositing at 50 °C in rev-vdW-DF2.", "rev-vdW-DF2": 323.0, "r²SCAN+rVV10": 323.0, "optB88-vdW": 323.0, "RPBE": 323.0}, {"member": "Ni(PF3)4", "note": "None up to 923 K in RPBE. Perhaps lower in r²SCAN+rVV10. Any metal from the precursor by itself grows at this compound face's rates, though it would soon cover the face, so such growth may be false.", "rev-vdW-DF2": 348.0, "r²SCAN+rVV10": 323.0, "optB88-vdW": 348.0}, {"member": "Ni(dmap)2", "note": "No temperature can be given in RPBE. With shared crowding, 323 K. Any metal from the precursor by itself grows at this compound face's rates, though it would soon cover the face, so such growth may be false. The precursor's carbon has no sink in the model's main runs, so any that stays shuts the face, and limits the growth by assumption. A lack of deposition by the precursor alone, or a window's upper end, is therefore no sign that it's stable. In the other limit, if its carbon can also become graphite with no barrier, which may be too easy, the precursor alone first goes on depositing at 425 °C in rev-vdW-DF2.", "rev-vdW-DF2": 698.0, "r²SCAN+rVV10": 748.0, "optB88-vdW": 723.0}, {"member": "Ni(iPr-amd)2", "note": "No temperature can be given in RPBE. Perhaps lower in optB88-vdW. With shared crowding, 323 K. Any metal from the precursor by itself grows at this compound face's rates, though it would soon cover the face, so such growth may be false. The precursor's carbon has no sink in the model's main runs, so any that stays shuts the face, and limits the growth by assumption. A lack of deposition by the precursor alone, or a window's upper end, is therefore no sign that it's stable. In the other limit, if its carbon can also become graphite with no barrier, which may be too easy, the precursor alone first goes on depositing at 200 °C in rev-vdW-DF2.", "rev-vdW-DF2": 473.0, "r²SCAN+rVV10": 548.0, "optB88-vdW": 323.0}, {"member": "Ni(iPr-dad)2", "note": "No temperature can be given in RPBE. With shared crowding, 523 K. Any metal from the precursor by itself grows at this compound face's rates, though it would soon cover the face, so such growth may be false. That run has only the shared steps, and may crowd the precursor's own O, N or Si differently, so either result may be false. The precursor's carbon has no sink in the model's main runs, so any that stays shuts the face, and limits the growth by assumption. A lack of deposition by the precursor alone, or a window's upper end, is therefore no sign that it's stable. In the other limit, if its carbon can also become graphite with no barrier, which may be too easy, the precursor alone first goes on depositing at 225 °C in rev-vdW-DF2.", "rev-vdW-DF2": 498.0, "r²SCAN+rVV10": 548.0, "optB88-vdW": 473.0}, {"member": "Ni(tmeda)Cl2", "note": "With shared crowding, 673 K. Any metal from the precursor by itself grows at this compound face's rates, though it would soon cover the face, so such growth may be false. The precursor's carbon has no sink in the model's main runs, so any that stays shuts the face, and limits the growth by assumption. A lack of deposition by the precursor alone, or a window's upper end, is therefore no sign that it's stable. In the other limit, if its carbon can also become graphite with no barrier, which may be too easy, the precursor alone first goes on depositing at 350 °C in rev-vdW-DF2. NiCl2 leaves as fast as its vapour pressure in the model allows at 350 to 375 °C in r²SCAN+rVV10. That rate is an upper bound, and the pressure can be several powers of ten off, so any etching, onset or end of growth there is unsure. Each functional takes free Ni(tmeda)Cl2 at its own lowest spin, with 0 unpaired electrons in rev-vdW-DF2, but 2 in r²SCAN+rVV10 and 2 in RPBE. On the face they all began from rev-vdW-DF2's spin, so one that favours another may bind it too weakly, by up to several tenths of an eV.", "rev-vdW-DF2": 623.0, "r²SCAN+rVV10": 723.0, "optB88-vdW": 673.0, "RPBE": 848.0}, {"member": "NiCl2", "note": "For this halide the functionals may err downhill. rev-vdW-DF2's enthalpy of NiCl2(g) → Ni(s) + Cl2(g) at 25 °C is 0.29 eV, 63% under CCSD(T)'s 0.78 (which uses the metal's measured sublimation), and optB88-vdW's is near it. So their growth, above all by the precursor alone, may be false or begin too cold. Any metal from the precursor by itself grows at this compound face's rates, though it would soon cover the face, so such growth may be false. In rev-vdW-DF2 NiCl2's dose is over 10,000 times its vapour pressure at 50 to 275 °C, so it would probably just condense there. The model doesn't let it, so any growth there may be false. Near or below the simulated amounts of Cl*, DFT's layers rebuild the face or react, so their saturation is unsure, and a real face may go on reacting.", "rev-vdW-DF2": 448.0, "r²SCAN+rVV10": 923.0, "optB88-vdW": 498.0, "RPBE": 898.0}, {"member": "NiCp(NO)", "note": "No temperature can be given in rev-vdW-DF2, r²SCAN+rVV10, optB88-vdW and RPBE. With shared crowding, 798 K. As the precursor lands, a ligand already lets go of much of its hold on the metal, so its binding includes that, and its first barriers aren't those of the whole molecule. Whether a search finds such a form is partly chance, and can make similar precursors' binding differ by over 2 eV. The precursor's carbon has no sink in the model's main runs, so any that stays shuts the face, and limits the growth by assumption. A lack of deposition by the precursor alone, or a window's upper end, is therefore no sign that it's stable. In the other limit, if its carbon can also become graphite with no barrier, which may be too easy, the precursor alone first goes on depositing at 475 °C in rev-vdW-DF2."}, {"member": "NiCp2", "note": "No temperature can be given in rev-vdW-DF2, r²SCAN+rVV10, optB88-vdW and RPBE. With shared crowding, 798 K. The precursor's carbon has no sink in the model's main runs, so any that stays shuts the face, and limits the growth by assumption. A lack of deposition by the precursor alone, or a window's upper end, is therefore no sign that it's stable. In the other limit, if its carbon can also become graphite with no barrier, which may be too easy, the precursor alone first goes on depositing at 450 °C in rev-vdW-DF2."}]}, {"quantity": "the lowest temperature at which one dose of the precursor by itself leaves a C atom a nm² in broken ligands, in K", "methods_and_checks": ["Our own mean-field simulations of thermal ALD on one face of the film, every 25 °C from 50 to 650 °C, with rate constants from plane-wave DFT: rev-vdW-DF2's structures and vibrations, and each functional's single points. The model has only the film's own surface and buries free carbon only where a quantity says so, so it can miss the decomposition that ends a real window. It assumes that by-products never return, so that an uphill cycle can run, that a dose of Si or B limits itself, and that just one layer of a compound film can react in a cycle, and mixes freely. It also assumes that H and a co-reactant's own species don't crowd the precursor's, though in DFT's layers they do. Many windows rest on that, so a note gives rev-vdW-DF2's value with shared crowding where it differs. Each cycle has its own list of steps, whose choice can change a carbon-bearing precursor's growth hundreds of times, and decide whether there is any. A full layer can jam, since a step's products need their whole size in it, which can give a false lack of growth. Growth can be very sensitive to those sizes: making one residue 7% smaller cut one cycle's a hundredfold, and giving fragments that differ only in H their own sizes, in place of one, moved some onsets by over 200 K, in several functionals alike. Growth counts as the film's where it's near its composition, the precursor doesn't go on depositing with its residues, and no one foreign solid stays favoured, with over one atom a nm² of its foreign elements on the face, through all the doses (in unlimited growth, the precursor's) of the last cycle, or of most of the last ones where they swing. One usually is after some dose, so a real film may be impure. Growth doesn't count as self-limited where a longer dose of the precursor, or of a co-reactant with Al or Zn, was found to raise the deposit steeply, to several layers. All four functionals put every checked deposition from a halide, a carbonyl or RuO4 too far uphill, by about half of its enthalpy's mean size, so a lack of growth, or etching, may be false even where they agree. This model missed our pass mark against published processes (70% of each outcome right, and temperatures within 50 K, better than guessing their median and 75% in order). So did an earlier version, whose cases guided its changes. It ran at its own doses, on flat faces, and is fitted to no case, but wasn't built blind to any. Growth counted, self-limited or not, at any temperature that the paper tried, unless one foreign solid stayed favoured. The figures are rev-vdW-DF2's. Its new cases are too few for a pass. Of 6 processes that grew the metal, it grew it in 3, but all of those are just old cases with one more dose. In 6 that grew an oxide or a nitride, it grew no metal, but nothing else either. For 7 precursors, its temperatures of decomposition were a mean 219 K from the published ones (42% of the absolute temperature; +162 K with its sign), or 120 K (23%; +40 K) if their carbon can become graphite, against 85 K for guessing their median. Many of the published ones are only upper bounds, and one is disputed. On the old cases, which are no test of the changes, it grew the metal in 19 of the 24 that did (RPBE in 4, and rev-vdW-DF2 in 2 if every adsorbate crowds every other), and wrongly in 3 of the 11 that didn't. It was off by 78 K (16%; +58 K) in 18 lowest reported temperatures of growth, against 47 K for guessing, and by 267 K (50%; +255 K) in 8 of decomposition, or 126 K (24%; +37 K) with graphite, against 86 K. Temperatures outside 50 to 650 °C count as those ends, and without graphite 9 of the 15 precursors didn't decompose below 650 °C. Most of the processes that grew the metal burn the ligands of Ru, Rh or Ir, and none confirms the model's growth from a chloride, or of a silicide or an aluminide. The model also missed our pass mark on published processes for Co, Cu, Ni, Pt, W and four nitrides, with no silicide or aluminide among them. They were listed beforehand, but the model was then changed after runs on closely related cycles, and a few weren't calculated. In rev-vdW-DF2 it grew the metal in 13 of 15 that did (7 if every adsorbate crowds every other, and 4 in RPBE), though two of those were only a Cu precursor's own decomposition. The count stayed at 13 until more of nitrogen's steps were added, which made it 14, but that came after these results had been seen, so the gain is no test. It grew the metal in just 2 of 12 more that had been set aside as poorer tests. It grew a conducting nitride in 2 of 10 that did, and only from 450 °C. Of 28 that gave an oxide, another nitride or nothing, it wrongly grew the conductor in 11 (4 with that crowding), and nothing in 14. With O₂ or O₃ as the only co-reactant, all 12 processes of Co, Cu, Ni and W really gave oxides, but it gave the metal in 7. It was off by a mean 122 K (23% of the absolute temperature; +89 K with its sign) in 11 lowest reported temperatures of growth, most of all on the nitrides, against 79 K for guessing their median. In 11 temperatures of decomposition, many only bounds and none on Cu or Ni, it was off by 264 K (51%; +264 K), or 135 K (26%; +84 K) with graphite, against 66 K. Those figures count as 650 °C the 2 that didn't grow below that, and the 7 that didn't decompose (1 with graphite)."], "members": [{"member": "Ni(CH2CHCH2)2", "note": "Perhaps lower in rev-vdW-DF2, r²SCAN+rVV10, optB88-vdW and RPBE. Any metal from the precursor by itself grows at this compound face's rates, though it would soon cover the face, so such growth may be false. As the precursor lands, a ligand already lets go of much of its hold on the metal, so its binding includes that, and its first barriers aren't those of the whole molecule. Whether a search finds such a form is partly chance, and can make similar precursors' binding differ by over 2 eV. The precursor's carbon has no sink in the model's main runs, so any that stays shuts the face, and limits the growth by assumption. A lack of deposition by the precursor alone, or a window's upper end, is therefore no sign that it's stable.", "rev-vdW-DF2": 323.0, "r²SCAN+rVV10": 323.0, "optB88-vdW": 323.0, "RPBE": 323.0}, {"member": "Ni(CH2CHCH2)Cp", "note": "Perhaps lower in rev-vdW-DF2, r²SCAN+rVV10, optB88-vdW and RPBE. Any metal from the precursor by itself grows at this compound face's rates, though it would soon cover the face, so such growth may be false. As the precursor lands, a ligand already lets go of much of its hold on the metal, so its binding includes that, and its first barriers aren't those of the whole molecule. Whether a search finds such a form is partly chance, and can make similar precursors' binding differ by over 2 eV. The precursor's carbon has no sink in the model's main runs, so any that stays shuts the face, and limits the growth by assumption. A lack of deposition by the precursor alone, or a window's upper end, is therefore no sign that it's stable. In the other limit, if its carbon can also become graphite with no barrier, which may be too easy, the precursor alone first goes on depositing at 475 °C in rev-vdW-DF2.", "rev-vdW-DF2": 323.0, "r²SCAN+rVV10": 323.0, "optB88-vdW": 323.0, "RPBE": 323.0}, {"member": "Ni(CO)4", "note": "None up to 923 K in rev-vdW-DF2, r²SCAN+rVV10, optB88-vdW and RPBE. Any metal from the precursor by itself grows at this compound face's rates, though it would soon cover the face, so such growth may be false. The precursor's carbon has no sink in the model's main runs, so any that stays shuts the face, and limits the growth by assumption. A lack of deposition by the precursor alone, or a window's upper end, is therefore no sign that it's stable. In the other limit, if its carbon can also become graphite with no barrier, which may be too easy, the precursor alone first goes on depositing at 50 °C in rev-vdW-DF2."}, {"member": "Ni(EtCp)2", "note": "None up to 923 K in RPBE. Perhaps lower in rev-vdW-DF2, r²SCAN+rVV10 and optB88-vdW. Any metal from the precursor by itself grows at this compound face's rates, though it would soon cover the face, so such growth may be false. At 600 to 625 °C in rev-vdW-DF2 the deposit rises in step with the precursor's dose, though the precursor alone deposits almost nothing. That run has only the shared steps, and may crowd the precursor's own O, N or Si differently, so either result may be false. The precursor's carbon has no sink in the model's main runs, so any that stays shuts the face, and limits the growth by assumption. A lack of deposition by the precursor alone, or a window's upper end, is therefore no sign that it's stable. In the other limit, if its carbon can also become graphite with no barrier, which may be too easy, the precursor alone first goes on depositing at 225 °C in rev-vdW-DF2.", "rev-vdW-DF2": 323.0, "r²SCAN+rVV10": 323.0, "optB88-vdW": 323.0}, {"member": "Ni(Me-amd)2", "note": "Perhaps lower in rev-vdW-DF2, r²SCAN+rVV10, optB88-vdW and RPBE. Any metal from the precursor by itself grows at this compound face's rates, though it would soon cover the face, so such growth may be false. As the precursor lands, a ligand already lets go of much of its hold on the metal, so its binding includes that, and its first barriers aren't those of the whole molecule. Whether a search finds such a form is partly chance, and can make similar precursors' binding differ by over 2 eV. The precursor's carbon has no sink in the model's main runs, so any that stays shuts the face, and limits the growth by assumption. A lack of deposition by the precursor alone, or a window's upper end, is therefore no sign that it's stable. In the other limit, if its carbon can also become graphite with no barrier, which may be too easy, the precursor alone first goes on depositing at 50 °C in rev-vdW-DF2.", "rev-vdW-DF2": 323.0, "r²SCAN+rVV10": 323.0, "optB88-vdW": 323.0, "RPBE": 323.0}, {"member": "Ni(dmap)2", "note": "None up to 923 K in RPBE. Perhaps lower in rev-vdW-DF2, r²SCAN+rVV10 and optB88-vdW. Any metal from the precursor by itself grows at this compound face's rates, though it would soon cover the face, so such growth may be false. The precursor's carbon has no sink in the model's main runs, so any that stays shuts the face, and limits the growth by assumption. A lack of deposition by the precursor alone, or a window's upper end, is therefore no sign that it's stable. In the other limit, if its carbon can also become graphite with no barrier, which may be too easy, the precursor alone first goes on depositing at 425 °C in rev-vdW-DF2.", "rev-vdW-DF2": 323.0, "r²SCAN+rVV10": 323.0, "optB88-vdW": 323.0}, {"member": "Ni(iPr-amd)2", "note": "None up to 923 K in RPBE. Perhaps lower in rev-vdW-DF2, r²SCAN+rVV10 and optB88-vdW. Any metal from the precursor by itself grows at this compound face's rates, though it would soon cover the face, so such growth may be false. The precursor's carbon has no sink in the model's main runs, so any that stays shuts the face, and limits the growth by assumption. A lack of deposition by the precursor alone, or a window's upper end, is therefore no sign that it's stable. In the other limit, if its carbon can also become graphite with no barrier, which may be too easy, the precursor alone first goes on depositing at 200 °C in rev-vdW-DF2.", "rev-vdW-DF2": 323.0, "r²SCAN+rVV10": 323.0, "optB88-vdW": 323.0}, {"member": "Ni(iPr-dad)2", "note": "None up to 923 K in RPBE. Perhaps lower in rev-vdW-DF2. Any metal from the precursor by itself grows at this compound face's rates, though it would soon cover the face, so such growth may be false. That run has only the shared steps, and may crowd the precursor's own O, N or Si differently, so either result may be false. The precursor's carbon has no sink in the model's main runs, so any that stays shuts the face, and limits the growth by assumption. A lack of deposition by the precursor alone, or a window's upper end, is therefore no sign that it's stable. In the other limit, if its carbon can also become graphite with no barrier, which may be too easy, the precursor alone first goes on depositing at 225 °C in rev-vdW-DF2.", "rev-vdW-DF2": 323.0, "r²SCAN+rVV10": 348.0, "optB88-vdW": 348.0}, {"member": "Ni(tmeda)Cl2", "note": "None up to 923 K in RPBE. With shared crowding, 698 K. Any metal from the precursor by itself grows at this compound face's rates, though it would soon cover the face, so such growth may be false. The precursor's carbon has no sink in the model's main runs, so any that stays shuts the face, and limits the growth by assumption. A lack of deposition by the precursor alone, or a window's upper end, is therefore no sign that it's stable. In the other limit, if its carbon can also become graphite with no barrier, which may be too easy, the precursor alone first goes on depositing at 350 °C in rev-vdW-DF2. NiCl2 leaves as fast as its vapour pressure in the model allows at 350 to 375 °C in r²SCAN+rVV10. That rate is an upper bound, and the pressure can be several powers of ten off, so any etching, onset or end of growth there is unsure. Each functional takes free Ni(tmeda)Cl2 at its own lowest spin, with 0 unpaired electrons in rev-vdW-DF2, but 2 in r²SCAN+rVV10 and 2 in RPBE. On the face they all began from rev-vdW-DF2's spin, so one that favours another may bind it too weakly, by up to several tenths of an eV.", "rev-vdW-DF2": 598.0, "r²SCAN+rVV10": 598.0, "optB88-vdW": 648.0}, {"member": "NiCp(NO)", "note": "With shared crowding, 473 K. As the precursor lands, a ligand already lets go of much of its hold on the metal, so its binding includes that, and its first barriers aren't those of the whole molecule. Whether a search finds such a form is partly chance, and can make similar precursors' binding differ by over 2 eV. The precursor's carbon has no sink in the model's main runs, so any that stays shuts the face, and limits the growth by assumption. A lack of deposition by the precursor alone, or a window's upper end, is therefore no sign that it's stable. In the other limit, if its carbon can also become graphite with no barrier, which may be too easy, the precursor alone first goes on depositing at 475 °C in rev-vdW-DF2.", "rev-vdW-DF2": 398.0, "r²SCAN+rVV10": 423.0}, {"member": "NiCp2", "note": "None up to 923 K in RPBE. Perhaps lower in rev-vdW-DF2, r²SCAN+rVV10 and optB88-vdW. The precursor's carbon has no sink in the model's main runs, so any that stays shuts the face, and limits the growth by assumption. A lack of deposition by the precursor alone, or a window's upper end, is therefore no sign that it's stable. In the other limit, if its carbon can also become graphite with no barrier, which may be too easy, the precursor alone first goes on depositing at 450 °C in rev-vdW-DF2.", "rev-vdW-DF2": 323.0, "r²SCAN+rVV10": 323.0, "optB88-vdW": 323.0}]}, {"quantity": "the lowest temperature at which the precursor by itself goes on depositing if its carbon can also become graphite with no barrier, in K", "methods_and_checks": ["Our own mean-field simulations of thermal ALD on one face of the film, every 25 °C from 50 to 650 °C, with rate constants from plane-wave DFT: rev-vdW-DF2's structures and vibrations, and each functional's single points. The model has only the film's own surface and buries free carbon only where a quantity says so, so it can miss the decomposition that ends a real window. It assumes that by-products never return, so that an uphill cycle can run, that a dose of Si or B limits itself, and that just one layer of a compound film can react in a cycle, and mixes freely. It also assumes that H and a co-reactant's own species don't crowd the precursor's, though in DFT's layers they do. Many windows rest on that, so a note gives rev-vdW-DF2's value with shared crowding where it differs. Each cycle has its own list of steps, whose choice can change a carbon-bearing precursor's growth hundreds of times, and decide whether there is any. A full layer can jam, since a step's products need their whole size in it, which can give a false lack of growth. Growth can be very sensitive to those sizes: making one residue 7% smaller cut one cycle's a hundredfold, and giving fragments that differ only in H their own sizes, in place of one, moved some onsets by over 200 K, in several functionals alike. Growth counts as the film's where it's near its composition, the precursor doesn't go on depositing with its residues, and no one foreign solid stays favoured, with over one atom a nm² of its foreign elements on the face, through all the doses (in unlimited growth, the precursor's) of the last cycle, or of most of the last ones where they swing. One usually is after some dose, so a real film may be impure. Growth doesn't count as self-limited where a longer dose of the precursor, or of a co-reactant with Al or Zn, was found to raise the deposit steeply, to several layers. All four functionals put every checked deposition from a halide, a carbonyl or RuO4 too far uphill, by about half of its enthalpy's mean size, so a lack of growth, or etching, may be false even where they agree. This model missed our pass mark against published processes (70% of each outcome right, and temperatures within 50 K, better than guessing their median and 75% in order). So did an earlier version, whose cases guided its changes. It ran at its own doses, on flat faces, and is fitted to no case, but wasn't built blind to any. Growth counted, self-limited or not, at any temperature that the paper tried, unless one foreign solid stayed favoured. The figures are rev-vdW-DF2's. Its new cases are too few for a pass. Of 6 processes that grew the metal, it grew it in 3, but all of those are just old cases with one more dose. In 6 that grew an oxide or a nitride, it grew no metal, but nothing else either. For 7 precursors, its temperatures of decomposition were a mean 219 K from the published ones (42% of the absolute temperature; +162 K with its sign), or 120 K (23%; +40 K) if their carbon can become graphite, against 85 K for guessing their median. Many of the published ones are only upper bounds, and one is disputed. On the old cases, which are no test of the changes, it grew the metal in 19 of the 24 that did (RPBE in 4, and rev-vdW-DF2 in 2 if every adsorbate crowds every other), and wrongly in 3 of the 11 that didn't. It was off by 78 K (16%; +58 K) in 18 lowest reported temperatures of growth, against 47 K for guessing, and by 267 K (50%; +255 K) in 8 of decomposition, or 126 K (24%; +37 K) with graphite, against 86 K. Temperatures outside 50 to 650 °C count as those ends, and without graphite 9 of the 15 precursors didn't decompose below 650 °C. Most of the processes that grew the metal burn the ligands of Ru, Rh or Ir, and none confirms the model's growth from a chloride, or of a silicide or an aluminide. The model also missed our pass mark on published processes for Co, Cu, Ni, Pt, W and four nitrides, with no silicide or aluminide among them. They were listed beforehand, but the model was then changed after runs on closely related cycles, and a few weren't calculated. In rev-vdW-DF2 it grew the metal in 13 of 15 that did (7 if every adsorbate crowds every other, and 4 in RPBE), though two of those were only a Cu precursor's own decomposition. The count stayed at 13 until more of nitrogen's steps were added, which made it 14, but that came after these results had been seen, so the gain is no test. It grew the metal in just 2 of 12 more that had been set aside as poorer tests. It grew a conducting nitride in 2 of 10 that did, and only from 450 °C. Of 28 that gave an oxide, another nitride or nothing, it wrongly grew the conductor in 11 (4 with that crowding), and nothing in 14. With O₂ or O₃ as the only co-reactant, all 12 processes of Co, Cu, Ni and W really gave oxides, but it gave the metal in 7. It was off by a mean 122 K (23% of the absolute temperature; +89 K with its sign) in 11 lowest reported temperatures of growth, most of all on the nitrides, against 79 K for guessing their median. In 11 temperatures of decomposition, many only bounds and none on Cu or Ni, it was off by 264 K (51%; +264 K), or 135 K (26%; +84 K) with graphite, against 66 K. Those figures count as 650 °C the 2 that didn't grow below that, and the 7 that didn't decompose (1 with graphite)."], "members": [{"member": "Ni(CH2CHCH2)2", "note": "With shared crowding, 323 K. Any metal from the precursor by itself grows at this compound face's rates, though it would soon cover the face, so such growth may be false. As the precursor lands, a ligand already lets go of much of its hold on the metal, so its binding includes that, and its first barriers aren't those of the whole molecule. Whether a search finds such a form is partly chance, and can make similar precursors' binding differ by over 2 eV. The precursor's carbon has no sink in the model's main runs, so any that stays shuts the face, and limits the growth by assumption. A lack of deposition by the precursor alone, or a window's upper end, is therefore no sign that it's stable.", "rev-vdW-DF2": 398.0, "r²SCAN+rVV10": 423.0, "optB88-vdW": 398.0}, {"member": "Ni(CH2CHCH2)Cp", "note": "With shared crowding, 673 K. Any metal from the precursor by itself grows at this compound face's rates, though it would soon cover the face, so such growth may be false. As the precursor lands, a ligand already lets go of much of its hold on the metal, so its binding includes that, and its first barriers aren't those of the whole molecule. Whether a search finds such a form is partly chance, and can make similar precursors' binding differ by over 2 eV. The precursor's carbon has no sink in the model's main runs, so any that stays shuts the face, and limits the growth by assumption. A lack of deposition by the precursor alone, or a window's upper end, is therefore no sign that it's stable. In the other limit, if its carbon can also become graphite with no barrier, which may be too easy, the precursor alone first goes on depositing at 475 °C in rev-vdW-DF2.", "rev-vdW-DF2": 748.0, "r²SCAN+rVV10": 773.0, "optB88-vdW": 748.0, "RPBE": 748.0}, {"member": "Ni(CO)4", "note": "Perhaps lower in rev-vdW-DF2, r²SCAN+rVV10, optB88-vdW and RPBE. Any metal from the precursor by itself grows at this compound face's rates, though it would soon cover the face, so such growth may be false. The precursor's carbon has no sink in the model's main runs, so any that stays shuts the face, and limits the growth by assumption. A lack of deposition by the precursor alone, or a window's upper end, is therefore no sign that it's stable. In the other limit, if its carbon can also become graphite with no barrier, which may be too easy, the precursor alone first goes on depositing at 50 °C in rev-vdW-DF2.", "rev-vdW-DF2": 323.0, "r²SCAN+rVV10": 323.0, "optB88-vdW": 323.0, "RPBE": 323.0}, {"member": "Ni(EtCp)2", "note": "No temperature can be given in RPBE. Any metal from the precursor by itself grows at this compound face's rates, though it would soon cover the face, so such growth may be false. At 600 to 625 °C in rev-vdW-DF2 the deposit rises in step with the precursor's dose, though the precursor alone deposits almost nothing. That run has only the shared steps, and may crowd the precursor's own O, N or Si differently, so either result may be false. The precursor's carbon has no sink in the model's main runs, so any that stays shuts the face, and limits the growth by assumption. A lack of deposition by the precursor alone, or a window's upper end, is therefore no sign that it's stable. In the other limit, if its carbon can also become graphite with no barrier, which may be too easy, the precursor alone first goes on depositing at 225 °C in rev-vdW-DF2.", "rev-vdW-DF2": 498.0, "r²SCAN+rVV10": 748.0, "optB88-vdW": 498.0}, {"member": "Ni(Me-amd)2", "note": "Perhaps lower in rev-vdW-DF2, r²SCAN+rVV10, optB88-vdW and RPBE. Any metal from the precursor by itself grows at this compound face's rates, though it would soon cover the face, so such growth may be false. As the precursor lands, a ligand already lets go of much of its hold on the metal, so its binding includes that, and its first barriers aren't those of the whole molecule. Whether a search finds such a form is partly chance, and can make similar precursors' binding differ by over 2 eV. The precursor's carbon has no sink in the model's main runs, so any that stays shuts the face, and limits the growth by assumption. A lack of deposition by the precursor alone, or a window's upper end, is therefore no sign that it's stable. In the other limit, if its carbon can also become graphite with no barrier, which may be too easy, the precursor alone first goes on depositing at 50 °C in rev-vdW-DF2.", "rev-vdW-DF2": 323.0, "r²SCAN+rVV10": 323.0, "optB88-vdW": 323.0, "RPBE": 323.0}, {"member": "Ni(dmap)2", "note": "With shared crowding, 323 K. Any metal from the precursor by itself grows at this compound face's rates, though it would soon cover the face, so such growth may be false. The precursor's carbon has no sink in the model's main runs, so any that stays shuts the face, and limits the growth by assumption. A lack of deposition by the precursor alone, or a window's upper end, is therefore no sign that it's stable. In the other limit, if its carbon can also become graphite with no barrier, which may be too easy, the precursor alone first goes on depositing at 425 °C in rev-vdW-DF2.", "rev-vdW-DF2": 698.0, "r²SCAN+rVV10": 748.0, "optB88-vdW": 698.0, "RPBE": 923.0}, {"member": "Ni(iPr-amd)2", "note": "No temperature can be given in RPBE. Perhaps lower in optB88-vdW. With shared crowding, 323 K. Any metal from the precursor by itself grows at this compound face's rates, though it would soon cover the face, so such growth may be false. The precursor's carbon has no sink in the model's main runs, so any that stays shuts the face, and limits the growth by assumption. A lack of deposition by the precursor alone, or a window's upper end, is therefore no sign that it's stable. In the other limit, if its carbon can also become graphite with no barrier, which may be too easy, the precursor alone first goes on depositing at 200 °C in rev-vdW-DF2.", "rev-vdW-DF2": 473.0, "r²SCAN+rVV10": 548.0, "optB88-vdW": 323.0}, {"member": "Ni(iPr-dad)2", "note": "No temperature can be given in RPBE. Any metal from the precursor by itself grows at this compound face's rates, though it would soon cover the face, so such growth may be false. That run has only the shared steps, and may crowd the precursor's own O, N or Si differently, so either result may be false. The precursor's carbon has no sink in the model's main runs, so any that stays shuts the face, and limits the growth by assumption. A lack of deposition by the precursor alone, or a window's upper end, is therefore no sign that it's stable. In the other limit, if its carbon can also become graphite with no barrier, which may be too easy, the precursor alone first goes on depositing at 225 °C in rev-vdW-DF2.", "rev-vdW-DF2": 498.0, "r²SCAN+rVV10": 523.0, "optB88-vdW": 473.0}, {"member": "Ni(tmeda)Cl2", "note": "With shared crowding, 673 K. Any metal from the precursor by itself grows at this compound face's rates, though it would soon cover the face, so such growth may be false. The precursor's carbon has no sink in the model's main runs, so any that stays shuts the face, and limits the growth by assumption. A lack of deposition by the precursor alone, or a window's upper end, is therefore no sign that it's stable. In the other limit, if its carbon can also become graphite with no barrier, which may be too easy, the precursor alone first goes on depositing at 350 °C in rev-vdW-DF2. NiCl2 leaves as fast as its vapour pressure in the model allows at 350 to 375 °C in r²SCAN+rVV10. That rate is an upper bound, and the pressure can be several powers of ten off, so any etching, onset or end of growth there is unsure. Each functional takes free Ni(tmeda)Cl2 at its own lowest spin, with 0 unpaired electrons in rev-vdW-DF2, but 2 in r²SCAN+rVV10 and 2 in RPBE. On the face they all began from rev-vdW-DF2's spin, so one that favours another may bind it too weakly, by up to several tenths of an eV.", "rev-vdW-DF2": 623.0, "r²SCAN+rVV10": 723.0, "optB88-vdW": 673.0, "RPBE": 848.0}, {"member": "NiCp(NO)", "note": "With shared crowding, 723 K. As the precursor lands, a ligand already lets go of much of its hold on the metal, so its binding includes that, and its first barriers aren't those of the whole molecule. Whether a search finds such a form is partly chance, and can make similar precursors' binding differ by over 2 eV. The precursor's carbon has no sink in the model's main runs, so any that stays shuts the face, and limits the growth by assumption. A lack of deposition by the precursor alone, or a window's upper end, is therefore no sign that it's stable. In the other limit, if its carbon can also become graphite with no barrier, which may be too easy, the precursor alone first goes on depositing at 475 °C in rev-vdW-DF2.", "rev-vdW-DF2": 748.0, "r²SCAN+rVV10": 748.0, "optB88-vdW": 748.0, "RPBE": 698.0}, {"member": "NiCp2", "note": "No temperature can be given in RPBE. With shared crowding, 748 K. The precursor's carbon has no sink in the model's main runs, so any that stays shuts the face, and limits the growth by assumption. A lack of deposition by the precursor alone, or a window's upper end, is therefore no sign that it's stable. In the other limit, if its carbon can also become graphite with no barrier, which may be too easy, the precursor alone first goes on depositing at 450 °C in rev-vdW-DF2.", "rev-vdW-DF2": 723.0, "r²SCAN+rVV10": 748.0, "optB88-vdW": 723.0}]}, {"quantity": "the width of the film's window of self-limited growth up to 400 °C, in K (25 for each temperature in it)", "methods_and_checks": ["Our own mean-field simulations of thermal ALD on one face of the film, every 25 °C from 50 to 650 °C, with rate constants from plane-wave DFT: rev-vdW-DF2's structures and vibrations, and each functional's single points. The model has only the film's own surface and buries free carbon only where a quantity says so, so it can miss the decomposition that ends a real window. It assumes that by-products never return, so that an uphill cycle can run, that a dose of Si or B limits itself, and that just one layer of a compound film can react in a cycle, and mixes freely. It also assumes that H and a co-reactant's own species don't crowd the precursor's, though in DFT's layers they do. Many windows rest on that, so a note gives rev-vdW-DF2's value with shared crowding where it differs. Each cycle has its own list of steps, whose choice can change a carbon-bearing precursor's growth hundreds of times, and decide whether there is any. A full layer can jam, since a step's products need their whole size in it, which can give a false lack of growth. Growth can be very sensitive to those sizes: making one residue 7% smaller cut one cycle's a hundredfold, and giving fragments that differ only in H their own sizes, in place of one, moved some onsets by over 200 K, in several functionals alike. Growth counts as the film's where it's near its composition, the precursor doesn't go on depositing with its residues, and no one foreign solid stays favoured, with over one atom a nm² of its foreign elements on the face, through all the doses (in unlimited growth, the precursor's) of the last cycle, or of most of the last ones where they swing. One usually is after some dose, so a real film may be impure. Growth doesn't count as self-limited where a longer dose of the precursor, or of a co-reactant with Al or Zn, was found to raise the deposit steeply, to several layers. All four functionals put every checked deposition from a halide, a carbonyl or RuO4 too far uphill, by about half of its enthalpy's mean size, so a lack of growth, or etching, may be false even where they agree. This model missed our pass mark against published processes (70% of each outcome right, and temperatures within 50 K, better than guessing their median and 75% in order). So did an earlier version, whose cases guided its changes. It ran at its own doses, on flat faces, and is fitted to no case, but wasn't built blind to any. Growth counted, self-limited or not, at any temperature that the paper tried, unless one foreign solid stayed favoured. The figures are rev-vdW-DF2's. Its new cases are too few for a pass. Of 6 processes that grew the metal, it grew it in 3, but all of those are just old cases with one more dose. In 6 that grew an oxide or a nitride, it grew no metal, but nothing else either. For 7 precursors, its temperatures of decomposition were a mean 219 K from the published ones (42% of the absolute temperature; +162 K with its sign), or 120 K (23%; +40 K) if their carbon can become graphite, against 85 K for guessing their median. Many of the published ones are only upper bounds, and one is disputed. On the old cases, which are no test of the changes, it grew the metal in 19 of the 24 that did (RPBE in 4, and rev-vdW-DF2 in 2 if every adsorbate crowds every other), and wrongly in 3 of the 11 that didn't. It was off by 78 K (16%; +58 K) in 18 lowest reported temperatures of growth, against 47 K for guessing, and by 267 K (50%; +255 K) in 8 of decomposition, or 126 K (24%; +37 K) with graphite, against 86 K. Temperatures outside 50 to 650 °C count as those ends, and without graphite 9 of the 15 precursors didn't decompose below 650 °C. Most of the processes that grew the metal burn the ligands of Ru, Rh or Ir, and none confirms the model's growth from a chloride, or of a silicide or an aluminide. The model also missed our pass mark on published processes for Co, Cu, Ni, Pt, W and four nitrides, with no silicide or aluminide among them. They were listed beforehand, but the model was then changed after runs on closely related cycles, and a few weren't calculated. In rev-vdW-DF2 it grew the metal in 13 of 15 that did (7 if every adsorbate crowds every other, and 4 in RPBE), though two of those were only a Cu precursor's own decomposition. The count stayed at 13 until more of nitrogen's steps were added, which made it 14, but that came after these results had been seen, so the gain is no test. It grew the metal in just 2 of 12 more that had been set aside as poorer tests. It grew a conducting nitride in 2 of 10 that did, and only from 450 °C. Of 28 that gave an oxide, another nitride or nothing, it wrongly grew the conductor in 11 (4 with that crowding), and nothing in 14. With O₂ or O₃ as the only co-reactant, all 12 processes of Co, Cu, Ni and W really gave oxides, but it gave the metal in 7. It was off by a mean 122 K (23% of the absolute temperature; +89 K with its sign) in 11 lowest reported temperatures of growth, most of all on the nitrides, against 79 K for guessing their median. In 11 temperatures of decomposition, many only bounds and none on Cu or Ni, it was off by 264 K (51%; +264 K), or 135 K (26%; +84 K) with graphite, against 66 K. Those figures count as 650 °C the 2 that didn't grow below that, and the 7 that didn't decompose (1 with graphite)."], "members": [{"member": "Ni(CH2CHCH2)2", "note": "With shared crowding, 0 K. The precursor's own deposition leaves 50 K of rev-vdW-DF2's window if its carbon can also become graphite with no barrier. The model keeps such atoms on top, for another dose to remove, so a real film may be less pure, or that solid. Any metal from the precursor by itself grows at this compound face's rates, though it would soon cover the face, so such growth may be false. As the precursor lands, a ligand already lets go of much of its hold on the metal, so its binding includes that, and its first barriers aren't those of the whole molecule. Whether a search finds such a form is partly chance, and can make similar precursors' binding differ by over 2 eV. The precursor's carbon has no sink in the model's main runs, so any that stays shuts the face, and limits the growth by assumption. A lack of deposition by the precursor alone, or a window's upper end, is therefore no sign that it's stable. NiCl2 leaves as fast as its vapour pressure in the model allows at 350 to 600 °C in r²SCAN+rVV10. That rate is an upper bound, and the pressure can be several powers of ten off, so any etching, onset or end of growth there is unsure. Only thresholds tell the two apart, so it may still rise in step with the dose. In rev-vdW-DF2 at 200 to 225 °C a dose converts or removes nearly all of the main solid in the one layer within reach, so with a deeper reach it might go on.", "r²SCAN+rVV10": 50.0, "optB88-vdW": 75.0, "RPBE": 0.0}, {"member": "Ni(CH2CHCH2)Cp", "note": "With shared crowding, 225 K. At 275 °C rev-vdW-DF2 favours solid C after Ni(CH2CHCH2)Cp, by 1.60 eV an atom; and C after SiHCl3, by 1.29 eV an atom. The model keeps such atoms on top, for another dose to remove, so a real film may be less pure, or that solid. Any metal from the precursor by itself grows at this compound face's rates, though it would soon cover the face, so such growth may be false. As the precursor lands, a ligand already lets go of much of its hold on the metal, so its binding includes that, and its first barriers aren't those of the whole molecule. Whether a search finds such a form is partly chance, and can make similar precursors' binding differ by over 2 eV. The precursor's carbon has no sink in the model's main runs, so any that stays shuts the face, and limits the growth by assumption. A lack of deposition by the precursor alone, or a window's upper end, is therefore no sign that it's stable. In the other limit, if its carbon can also become graphite with no barrier, which may be too easy, the precursor alone first goes on depositing at 475 °C in rev-vdW-DF2. At 200 °C in r²SCAN+rVV10 the cycles don't settle, but swing, and their mean is given. Such swings need the model's uniform layer, and may not be real. In rev-vdW-DF2 at 175 to 400 °C a dose converts or removes nearly all of the main solid in the one layer within reach, so with a deeper reach it might go on.", "RPBE": 225.0}, {"member": "Ni(CO)4", "note": "Any metal from the precursor by itself grows at this compound face's rates, though it would soon cover the face, so such growth may be false. The precursor's carbon has no sink in the model's main runs, so any that stays shuts the face, and limits the growth by assumption. A lack of deposition by the precursor alone, or a window's upper end, is therefore no sign that it's stable. In the other limit, if its carbon can also become graphite with no barrier, which may be too easy, the precursor alone first goes on depositing at 50 °C in rev-vdW-DF2. That rate is an upper bound, and the pressure can be several powers of ten off, so any etching, onset or end of growth there is unsure.", "rev-vdW-DF2": 0.0, "r²SCAN+rVV10": 0.0, "optB88-vdW": 0.0, "RPBE": 0.0}, {"member": "Ni(EtCp)2", "note": "The precursor's own deposition leaves 75 K of rev-vdW-DF2's window if its carbon can also become graphite with no barrier. The model keeps such atoms on top, for another dose to remove, so a real film may be less pure, or that solid. Any metal from the precursor by itself grows at this compound face's rates, though it would soon cover the face, so such growth may be false. At 600 to 625 °C in rev-vdW-DF2 the deposit rises in step with the precursor's dose, though the precursor alone deposits almost nothing. That run has only the shared steps, and may crowd the precursor's own O, N or Si differently, so either result may be false. The precursor's carbon has no sink in the model's main runs, so any that stays shuts the face, and limits the growth by assumption. A lack of deposition by the precursor alone, or a window's upper end, is therefore no sign that it's stable. In the other limit, if its carbon can also become graphite with no barrier, which may be too easy, the precursor alone first goes on depositing at 225 °C in rev-vdW-DF2. Growth counts as self-limited at 400 to 425 and 575 °C in rev-vdW-DF2, though it's unlimited at a lower temperature. Only thresholds tell the two apart, so it may still rise in step with the dose. In rev-vdW-DF2 at 400 °C a dose converts or removes nearly all of the main solid in the one layer within reach, so with a deeper reach it might go on.", "r²SCAN+rVV10": 50.0, "optB88-vdW": 75.0, "RPBE": 0.0}, {"member": "Ni(Me-amd)2", "note": "Any metal from the precursor by itself grows at this compound face's rates, though it would soon cover the face, so such growth may be false. As the precursor lands, a ligand already lets go of much of its hold on the metal, so its binding includes that, and its first barriers aren't those of the whole molecule. Whether a search finds such a form is partly chance, and can make similar precursors' binding differ by over 2 eV. The precursor's carbon has no sink in the model's main runs, so any that stays shuts the face, and limits the growth by assumption. A lack of deposition by the precursor alone, or a window's upper end, is therefore no sign that it's stable. In the other limit, if its carbon can also become graphite with no barrier, which may be too easy, the precursor alone first goes on depositing at 50 °C in rev-vdW-DF2. NiCl2 leaves as fast as its vapour pressure in the model allows at 350 to 600 °C in r²SCAN+rVV10. That rate is an upper bound, and the pressure can be several powers of ten off, so any etching, onset or end of growth there is unsure.", "rev-vdW-DF2": 0.0, "r²SCAN+rVV10": 0.0, "optB88-vdW": 0.0, "RPBE": 0.0}, {"member": "Ni(PF3)4", "note": "Any metal from the precursor by itself grows at this compound face's rates, though it would soon cover the face, so such growth may be false. Only thresholds tell the two apart, so it may still rise in step with the dose.", "rev-vdW-DF2": 0.0, "r²SCAN+rVV10": 0.0, "optB88-vdW": 0.0, "RPBE": 0.0}, {"member": "Ni(dmap)2", "note": "With shared crowding, 0 K. The model keeps such atoms on top, for another dose to remove, so a real film may be less pure, or that solid. Any metal from the precursor by itself grows at this compound face's rates, though it would soon cover the face, so such growth may be false. The precursor's carbon has no sink in the model's main runs, so any that stays shuts the face, and limits the growth by assumption. A lack of deposition by the precursor alone, or a window's upper end, is therefore no sign that it's stable. In the other limit, if its carbon can also become graphite with no barrier, which may be too easy, the precursor alone first goes on depositing at 425 °C in rev-vdW-DF2. At 75 °C in r²SCAN+rVV10, where no growth is given, Ni starts to deposit within 200 more cycles, though perhaps not as the pure film. A functional was run so long at one temperature at most, so growth may start late at others too.", "optB88-vdW": 275.0, "RPBE": 0.0}, {"member": "Ni(iPr-amd)2", "note": "Any metal from the precursor by itself grows at this compound face's rates, though it would soon cover the face, so such growth may be false. The precursor's carbon has no sink in the model's main runs, so any that stays shuts the face, and limits the growth by assumption. A lack of deposition by the precursor alone, or a window's upper end, is therefore no sign that it's stable. In the other limit, if its carbon can also become graphite with no barrier, which may be too easy, the precursor alone first goes on depositing at 200 °C in rev-vdW-DF2.", "rev-vdW-DF2": 0.0, "r²SCAN+rVV10": 0.0, "optB88-vdW": 0.0, "RPBE": 0.0}, {"member": "Ni(iPr-dad)2", "note": "With shared crowding, 25 K. The precursor's own deposition leaves 0 K of rev-vdW-DF2's window if its carbon can also become graphite with no barrier. The model keeps such atoms on top, for another dose to remove, so a real film may be less pure, or that solid. Any metal from the precursor by itself grows at this compound face's rates, though it would soon cover the face, so such growth may be false. That run has only the shared steps, and may crowd the precursor's own O, N or Si differently, so either result may be false. The precursor's carbon has no sink in the model's main runs, so any that stays shuts the face, and limits the growth by assumption. A lack of deposition by the precursor alone, or a window's upper end, is therefore no sign that it's stable. In the other limit, if its carbon can also become graphite with no barrier, which may be too easy, the precursor alone first goes on depositing at 225 °C in rev-vdW-DF2. Only thresholds tell the two apart, so it may still rise in step with the dose.", "rev-vdW-DF2": 175.0, "r²SCAN+rVV10": 25.0, "optB88-vdW": 50.0, "RPBE": 0.0}, {"member": "Ni(tmeda)Cl2", "note": "With shared crowding, 200 K. Any metal from the precursor by itself grows at this compound face's rates, though it would soon cover the face, so such growth may be false. The precursor's carbon has no sink in the model's main runs, so any that stays shuts the face, and limits the growth by assumption. A lack of deposition by the precursor alone, or a window's upper end, is therefore no sign that it's stable. In the other limit, if its carbon can also become graphite with no barrier, which may be too easy, the precursor alone first goes on depositing at 350 °C in rev-vdW-DF2. NiCl2 leaves as fast as its vapour pressure in the model allows at 350 to 375 °C in r²SCAN+rVV10. That rate is an upper bound, and the pressure can be several powers of ten off, so any etching, onset or end of growth there is unsure. Each functional takes free Ni(tmeda)Cl2 at its own lowest spin, with 0 unpaired electrons in rev-vdW-DF2, but 2 in r²SCAN+rVV10 and 2 in RPBE. On the face they all began from rev-vdW-DF2's spin, so one that favours another may bind it too weakly, by up to several tenths of an eV. Up to 400 °C the film is etched as NiCl2 in only some functionals (400 °C in RPBE), so that may be their error. At 400 °C that gas's vapour pressure is about 1e0 Pa in rev-vdW-DF2, 1e-4 Pa in r²SCAN+rVV10, 1e-1 Pa in optB88-vdW and 1e9 Pa in RPBE."}, {"member": "NiCl2", "note": "With shared crowding, 0 K. At 175 °C rev-vdW-DF2 favours solid NiCl2 after NiCl2, by 0.22 eV an atom. The model keeps such atoms on top, for another dose to remove, so a real film may be less pure, or that solid. For this halide the functionals may err downhill. rev-vdW-DF2's enthalpy of NiCl2(g) → Ni(s) + Cl2(g) at 25 °C is 0.29 eV, 63% under CCSD(T)'s 0.78 (which uses the metal's measured sublimation), and optB88-vdW's is near it. So their growth, above all by the precursor alone, may be false or begin too cold. Any metal from the precursor by itself grows at this compound face's rates, though it would soon cover the face, so such growth may be false. In rev-vdW-DF2 NiCl2's dose is over 10,000 times its vapour pressure at 50 to 275 °C, so it would probably just condense there. The model doesn't let it, so any growth there may be false. Growth counts as self-limited at 575 to 650 °C in r²SCAN+rVV10, though it's unlimited at a lower temperature. Only thresholds tell the two apart, so it may still rise in step with the dose. Near or below the simulated amounts of Cl*, DFT's layers rebuild the face or react, so their saturation is unsure, and a real face may go on reacting."}, {"member": "NiCp(NO)", "note": "At 275 °C rev-vdW-DF2 favours solid C after NiCp(NO), by 0.43 eV an atom; and C after SiHCl3, by 0.47 eV an atom. The model keeps such atoms on top, for another dose to remove, so a real film may be less pure, or that solid. As the precursor lands, a ligand already lets go of much of its hold on the metal, so its binding includes that, and its first barriers aren't those of the whole molecule. Whether a search finds such a form is partly chance, and can make similar precursors' binding differ by over 2 eV. The precursor's carbon has no sink in the model's main runs, so any that stays shuts the face, and limits the growth by assumption. A lack of deposition by the precursor alone, or a window's upper end, is therefore no sign that it's stable. In the other limit, if its carbon can also become graphite with no barrier, which may be too easy, the precursor alone first goes on depositing at 475 °C in rev-vdW-DF2. Such swings need the model's uniform layer, and may not be real. In rev-vdW-DF2 at 200 to 400 °C a dose converts or removes nearly all of the main solid in the one layer within reach, so with a deeper reach it might go on.", "rev-vdW-DF2": 275.0}, {"member": "NiCp2", "note": "The model keeps such atoms on top, for another dose to remove, so a real film may be less pure, or that solid. The precursor's carbon has no sink in the model's main runs, so any that stays shuts the face, and limits the growth by assumption. A lack of deposition by the precursor alone, or a window's upper end, is therefore no sign that it's stable. In the other limit, if its carbon can also become graphite with no barrier, which may be too easy, the precursor alone first goes on depositing at 450 °C in rev-vdW-DF2. Such swings need the model's uniform layer, and may not be real.", "optB88-vdW": 275.0, "RPBE": 0.0}]}]}